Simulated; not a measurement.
{"film": "amorphous In–Ga–Zn oxide (In:Ga:Zn = 1:3:6)", "defect": "a doubly ionised oxygen vacancy", "series": "Oxygen vacancies in whole cells of amorphous In–Ga–Zn oxides, from film to film", "method": "Plane-wave PAW DFT in our DFT code, at the one k-point (¼, ¼, ¼) and at the film's own fixed lattice. r²SCAN found the structures, with the middle of a smooth cutoff at 330 eV in the searches and then at 540 eV. HSE06, DD-PBE0 and HISS are single points at those structures, at 510 eV. DD-PBE0 has 1/ε∞ = 0.288 of exact exchange, by the film's calculated ε∞, and HISS is a double range-separated hybrid. An even number of electrons was relaxed without spin, and then tested for a lower magnetic state in r²SCAN, but not in the hybrids. \"HSE06, relaxed\" has each structure converged again in HSE06. The search alone was at the k-point (½, ½, ½). A site is named by the metals about its O in the perfect film. A vacancy's site is the O's place that is left over when all O are matched to those by the least movement. The vacancy was relaxed at every O, and again with each near O halfway into it. Further starts came from a learned potential, which relaxed nine hard shakes at every O, and annealed the 16 lowest sites for 16 ps at up to 900 K. The neutral vacancy was relaxed at every O and about the lowest ionised forms, with metals drawn together, but had no anneal of its own, which may raise the level. A neutral form counts only if it keeps its electrons, though one that gives them to the conduction band may lie lower. A minimum or a hop wasn't kept if its atoms that move over 0.5 Å (16 or more, for a neutral form) form a chain across the cell, and so join their own images. A glass can relax for good when it's disturbed. So at low or limiting minima the defect was undone and the film relaxed, and any gain of over 0.05 eV was added back there, and at each minimum that is nearer to that film than to the first. That test can miss a gain, so a low site may still owe some of its depth to one. It can also find a gain that a form hadn't taken, which puts that form too high. A vacancy's O was put back in its own place and in other holes, 24 of them for the lowest sites. Hops between those minima were then tried in rounds, the likeliest to carry the flow first, by nudged elastic bands, and each saddle was converged and relaxed down both sides. It gets the lesser of their gains, and lies no lower than either. A converged elastic band also joins its own ends, at its top, and a low one that failed to was run longer, with twice the images. A band can step over a narrow saddle or a gain, or pass through a minimum or a hop that spans the cell, and so may join its ends too low. A minimum's chain across the cell was counted from the first film. But once the search had ended, up to two refused minima of charge +2 were tested further, if they lay over 0.05 eV under the lowest and had no chain as counted from a film that had relaxed for good. Each was kept if it stayed that low after more tests for a gain, and also after allowing for its change against plain vacancies in a cell four times as large. A gain that those tests found was also added back at any kept minimum that is nearer to its film than to every earlier one. The long-range barrier is the top of the lowest way that was found from a site to its own periodic image, over the cell's lowest site, without the zero-point energy. The diffusivity D is that of one defect in equilibrium on the whole periodic network, as the mean of three axes. The search aims at the lowest way in any direction, so D is often that of one channel, which repeats from cell to cell. Rates are from harmonic transition-state theory with quantum modes and no thermal expansion, times Skodje and Truhlar's tunnelling factor for a parabolic barrier. A prefactor is one saddle's rate divided by exp(−barrier/kT), so it includes the zero-point energy, which the barrier leaves out. Every method's rate has r²SCAN's prefactor, in which any other mode within 15 cm⁻¹ of zero counts as 15. The modes are the whole cell's, at the search's settings. A site's share of the time includes its vibrations' free energy, and a rate from the lowest site counts only for that site's share. Only the sites and saddles that matter most were converged at 540 eV, and have their own hybrids and modes. The rest keep the search's energies, moved as those moved on average, though a hybrid can reorder them by a few tenths of an eV. A linear fit of ours, of the hybrids' energies to interatomic distances, then picked any further minima of charge +2 that a hybrid might put under the lowest, and up to three of those were converged too. One was passed over if it lay in another relaxed film, or if its own or a neighbour's undoing showed a gain in r²SCAN, or by that fit one of over half its depth in a hybrid. No value is the fit's. It also picked saddles to converge, where their assumed heights made a hybrid's way across seem too low or too high. A step's free energy is never taken as lower than that of either end. Where unconverged minima more than halved D in that way, the weightiest were converged too. A missed hop would make D too low, and a missed deeper site too high. A real film also has rarer and deeper sites than one cell, and other defects that trap, so fewer defects should move more slowly there. A formation energy has the Fermi level at the same method's conduction edge, with the atoms at rest, counts O from ½O₂ and H from ½H₂, and has Kumagai and Oba's correction for a charge's images, as the mean over the cell's converged structures at that charge. The level is the Fermi level at which the lowest forms that were found at the two charges tie, wherever they lie in the cell. It's counted from that edge, so one in the gap is negative. D is the vacancy's, as the net flow of O that it carries, and not a tracer's. D at the edge is for the Fermi level at the conduction edge, if the ionised vacancy freely becomes the cell's lowest neutral one, which is assumed not to move. That one's hops would raise it, and a lower neutral form would lower it. It leaves out the charge +1, and the change in vibrations between those two. In, Ga and Zn count as bonded to O within 2.65, 2.35 and 2.5 Å, and to H within 2.45, 2.2 and 2.25. A bond to O is broken or made if it passes that by 0.15 Å on both sides.", "film's_making": "The film is modelled by 8 cubic, periodic and stoichiometric cells of 154 atoms, with no surface and no hydrogen of their own. A learned potential cooled each from a melt, at 10 K/ps from 1,900 to 700 K, at no pressure. r²SCAN relaxed the cells to zero pressure, though a cube keeps a shear stress of about 1 GPa, and aged them: it put a vacancy (neutral, and +2) or a proton at each O, or a hydride beside each metal atom, relaxed, undid that and relaxed again, and kept any form that was over 0.04 eV lower with no O–O or metal–metal bond. A wider search can still find lower ones. A sputtered or ALD film isn't made so, and its structure may differ.", "known_errors": "An ionised vacancy's change fills much of so small a cell, so one cell's figures are rough. In six cells of different compositions, r²SCAN's search went on with more starts at every O, about 65% more hops and a longer anneal at 1,000 K. That found a lower way across in three, by 0.10 to 0.32 eV, and moved the barrier by 0.13 eV (root mean square; 9%) and D at 300 °C by 0.9 of a decade. In 12 cells the lowest site and the two weightiest saddles were converged again in a cell eight times as large, in r²SCAN at the lower cutoff and with no new search. The heights of 19 saddles moved by 0.27 eV (root mean square; 19% of the mean barrier), and by up to 0.8, while 5 didn't converge. None of those cells was of lowered density. A minimum that is nearer to several relaxed films than to the first takes the greatest of their gains, which may be too much. At the search's own sites every method takes r²SCAN's gain, which the lowest has in about a third of the cells. Some of a site's depth in a hybrid may be a gain of the film's that r²SCAN lacks. The remaining tests were of single hops in such films. At the full cutoff and with opposite finite differences, 12 hops' r²SCAN prefactors moved by 0.08 of a decade (root mean square; 20%), but the harmonic approximation itself wasn't tested. At the same structures, 31 r²SCAN barriers differed in VASP by 0.05 eV (root mean square; 6%). Against the RPA at the same structures, 36 barriers of defects with H were on average 12% lower in r²SCAN, and 7 to 8% in HSE06 and DD-PBE0, while HISS's scattered by 12%. For 24 of bare vacancies, the root mean square difference was 5% in HSE06 and DD-PBE0, 10% in r²SCAN and 14% in HISS.", "lab_check": "We found no measured barrier or rate that is known to be this defect's, so these values are unchecked. Models of films' anneals and transistors' drift that were built on like calculations have missed their tests against measurements.", "cell": {"name": "cell 2", "atoms": "In7 Ga21 Zn42 O84", "side_Å": 12.38, "film's_density_g/cm³": 5.44, "defects_per_cm³": "5e+20"}, "search": "663 relaxations and 630 tried hops gave 523 minima and 311 saddles that were kept. Of those, 6 sites and 11 tops were converged at 540 eV and kept, which in r²SCAN at 300 °C have 98% of the defect's time and 66% of the resistance. The main ones are given.", "lowest_sites": [{"site": "O 141 (GaZn3)", "film's_change": {"furthest_move": "O by 1.76 Å", "move_over_0.5_Å": "10 O, 10 Zn and 3 Ga", "bonds_broken": "4 Ga–O and 13 Zn–O", "bonds_made": "3 Ga–O and 10 Zn–O"}, "over_the_lowest_eV": {"r²SCAN": 0.0, "HSE06": 0.0, "DD-PBE0": 0.0, "HISS": 0.0, "HSE06, relaxed": 0.0}, "share_of_the_defect's_time_in_r²SCAN": {"100 °C": "9%", "400 °C": "6%"}, "notes": ["Here or in a minimum beside it the film itself has relaxed for good, for which 0.37 eV, from the search, was added to every method's energy."]}, {"site": "O 141 (GaZn3)", "film's_change": {"furthest_move": "O by 1.78 Å", "move_over_0.5_Å": "14 O, 10 Zn and 4 Ga", "bonds_broken": "1 In–O, 2 Ga–O and 14 Zn–O", "bonds_made": "1 In–O, 3 Ga–O and 11 Zn–O"}, "over_the_lowest_eV": {"r²SCAN": 0.03, "HSE06": 0.12, "DD-PBE0": 0.17, "HISS": 0.29, "HSE06, relaxed": 0.12}, "share_of_the_defect's_time_in_r²SCAN": {"100 °C": "57%", "400 °C": "37%"}, "notes": ["Here or in a minimum beside it the film itself has relaxed for good, for which 0.37 eV, from the search, was added to every method's energy."]}, {"site": "O 141 (GaZn3)", "film's_change": {"furthest_move": "O by 1.80 Å", "move_over_0.5_Å": "14 O, 9 Zn and 4 Ga", "bonds_broken": "1 In–O, 2 Ga–O and 13 Zn–O", "bonds_made": "1 In–O, 3 Ga–O and 10 Zn–O"}, "over_the_lowest_eV": {"r²SCAN": 0.08, "HSE06": 0.15, "DD-PBE0": 0.19, "HISS": 0.28, "HSE06, relaxed": 0.15}, "share_of_the_defect's_time_in_r²SCAN": {"100 °C": "30%", "400 °C": "41%"}, "notes": ["Here or in a minimum beside it the film itself has relaxed for good, for which 0.37 eV, from the search, was added to every method's energy."]}], "lowest_way_across_in_r²SCAN": {"steps": 23, "sites": "O 112 (Ga2Zn), O 81 (Ga3), O 107 (Ga2Zn2), O 73 (InZn2), O 125 (InZn3), O 130 (InZn3), O 144 (GaZn2), O 139 (InGaZn2), O 112 (Ga2Zn)"}, "limiting_steps": [{"step": "the film rearranges about the defect", "top": "a saddle", "sites": ["InGaZn2", "Ga2Zn"], "O_moves_Å": 0.92, "film's_change": {"furthest_move": "Ga by 1.00 Å", "move_over_0.5_Å": "2 Ga and 3 O", "bonds_broken": "2 Ga–O and 1 Zn–O", "bonds_made": "1 Ga–O"}, "moving_O's_metals": "Ga at 1.77 Å (4 O), In at 2.08 Å (6 O)", "atoms_within_3.5_Å_of_the_moving_O_xyz": "O 0.00 0.00 0.00; Ga 0.28 -0.24 1.74; In -1.93 0.30 -0.72; O -0.89 -0.89 -2.42; Ga -0.09 -2.30 -1.62; O 0.01 1.47 2.58; O -1.34 -0.99 2.50; O -1.42 1.84 -2.03; O -0.91 -2.97 -0.08; Ga -0.25 0.83 -3.13; O 1.67 -0.64 2.78; O -2.67 1.83 0.77; Zn -1.02 2.80 1.60; Zn -2.57 0.47 2.31; O 1.72 0.66 -2.96; Ga 1.73 3.03 0.29", "imaginary_wavenumber_cm⁻¹": 61, "over_the_lowest_site_eV": {"r²SCAN": 1.77, "HSE06": 1.95, "DD-PBE0": 2.03, "HISS": 2.32, "HSE06, relaxed": 1.94}, "prefactor_from_r²SCAN's_lowest_site_THz": {"100 °C": 940.0, "200 °C": 720.0, "300 °C": 630.0, "400 °C": 570.0}, "share_of_the_network's_resistance_in_r²SCAN": {"100 °C": "24%", "400 °C": "14%"}}, {"step": "the film rearranges about the defect", "top": "a saddle", "sites": ["InGaZn2", "Ga2Zn"], "O_moves_Å": 0.94, "film's_change": {"furthest_move": "Ga by 1.03 Å", "move_over_0.5_Å": "2 Ga, 2 O and 1 Zn", "bonds_broken": "2 Ga–O and 2 Zn–O", "bonds_made": "1 Ga–O and 1 Zn–O"}, "moving_O's_metals": "Ga at 1.78 Å (4 O), In at 2.07 Å (6 O)", "atoms_within_3.5_Å_of_the_moving_O_xyz": "O 0.00 0.00 0.00; Ga 0.30 -0.20 1.74; In -1.85 0.40 -0.83; O -0.87 -0.83 -2.46; Ga -0.10 -2.26 -1.63; O 0.00 1.49 2.57; O -1.32 -0.98 2.53; O -0.91 -2.95 -0.09; O -1.35 1.95 -2.11; O 1.74 -0.60 2.71; O -2.73 1.78 0.73; Zn -2.81 -0.09 1.82; Ga -0.24 0.89 -3.22; Zn -1.15 2.73 1.64; O -3.24 -1.09 0.07; Ga 1.66 3.03 0.35; O 1.71 0.72 -2.96", "imaginary_wavenumber_cm⁻¹": 66, "over_the_lowest_site_eV": {"r²SCAN": 1.76, "HSE06": 1.96, "DD-PBE0": 2.05, "HISS": 2.32, "HSE06, relaxed": 1.96}, "prefactor_from_r²SCAN's_lowest_site_THz": {"100 °C": 490.0, "200 °C": 380.0, "300 °C": 330.0, "400 °C": 310.0}, "share_of_the_network's_resistance_in_r²SCAN": {"100 °C": "17%", "400 °C": "9%"}, "sets_the_barrier_in": ["r²SCAN"]}, {"step": "the film rearranges about the defect", "top": "a saddle", "sites": ["Zn4"], "O_moves_Å": 0.54, "film's_change": {"furthest_move": "Zn by 1.07 Å", "move_over_0.5_Å": "2 Zn, 1 Ga and 2 O", "bonds_broken": "2 Ga–O and 3 Zn–O", "bonds_made": "1 Ga–O and 2 Zn–O"}, "moving_O's_metals": "Ga at 1.80 Å (4 O), Zn at 1.98 Å (4 O), Zn at 2.04 Å (5 O)", "atoms_within_3.5_Å_of_the_moving_O_xyz": "O 0.00 0.00 0.00; Ga 0.36 0.55 1.68; Zn 1.12 -1.51 -0.62; Zn -1.87 -0.62 -0.52; O -0.59 -2.20 -1.27; O 2.21 0.59 1.73; O -0.27 2.31 1.68; O 2.67 -0.29 -1.11; Zn 0.70 2.40 -1.71; O -2.66 1.42 -0.44; O -0.45 -0.42 3.03; O -2.60 -1.32 1.17; Ga -1.69 2.66 0.45; Ga 2.97 1.15 0.10; O 1.08 1.19 -3.06; Zn -0.09 -2.29 2.63", "imaginary_wavenumber_cm⁻¹": 28, "over_the_lowest_site_eV": {"r²SCAN": 1.81, "HSE06": 2.0, "DD-PBE0": 2.06, "HISS": 2.3}, "prefactor_from_r²SCAN's_lowest_site_THz": {"100 °C": 760.0, "200 °C": 610.0, "300 °C": 540.0, "400 °C": 500.0}, "share_of_the_network's_resistance_in_r²SCAN": {"100 °C": "8%", "400 °C": "12%"}, "notes": ["Here, a run in relaxed HSE06 failed.", "Here or in a minimum beside it the film itself has relaxed for good, for which 0.03 eV, from the search, was added to every method's energy."]}, {"step": "O moves into the vacancy", "top": "a saddle", "sites": ["Ga3Zn", "GaZn3"], "O_moves_Å": 1.97, "film's_change": {"furthest_move": "O by 2.53 Å", "move_over_0.5_Å": "3 O, 2 Zn and 1 Ga", "bonds_broken": "5 Zn–O", "bonds_made": "2 Ga–O and 3 Zn–O"}, "moving_O's_metals": "Ga at 1.83 Å (4 O), Ga at 1.89 Å (5 O), Zn at 1.97 Å (4 O)", "atoms_within_3.5_Å_of_the_moving_O_xyz": "O 0.00 0.00 0.00; Ga -0.43 -1.72 0.46; Ga 1.34 0.85 -1.02; Zn -1.12 1.55 0.48; O 0.42 2.53 -0.44; Zn 0.96 -0.16 2.42; O -0.49 -1.50 2.21; O 1.67 -0.61 -2.18; O 2.79 0.68 0.26; O -2.83 0.93 0.00; O -2.25 -2.14 -0.20; O 0.39 -3.08 -0.39; Ga -3.15 -0.57 -0.91; Zn 1.16 -2.45 -2.06", "imaginary_wavenumber_cm⁻¹": 87, "over_the_lowest_site_eV": {"r²SCAN": 1.77, "HSE06": 1.98, "DD-PBE0": 2.04, "HISS": 2.28, "HSE06, relaxed": 1.98}, "prefactor_from_r²SCAN's_lowest_site_THz": {"100 °C": 140.0, "200 °C": 110.0, "300 °C": 91.0, "400 °C": 83.0}, "share_of_the_network's_resistance_in_r²SCAN": {"100 °C": "5%", "400 °C": "5%"}, "sets_the_barrier_in": ["HISS"]}, {"step": "the film rearranges about the defect", "top": "a saddle", "sites": ["InGaZn2", "Ga2Zn"], "O_moves_Å": 1.06, "film's_change": {"furthest_move": "O by 1.06 Å", "move_over_0.5_Å": "2 O and 1 Ga", "bonds_broken": "2 Ga–O and 2 Zn–O", "bonds_made": "2 Ga–O and 1 Zn–O"}, "moving_O's_metals": "Ga at 1.79 Å (4 O), In at 2.11 Å (6 O)", "atoms_within_3.5_Å_of_the_moving_O_xyz": "O 0.00 0.00 0.00; Ga 0.29 -0.68 1.64; In -1.87 -0.15 -0.96; Ga 1.17 1.99 0.72; O 0.14 1.13 2.40; O -0.84 -1.41 -2.47; Zn -1.41 2.17 1.52; O -1.40 1.38 -2.28; O -0.20 3.06 0.23; O -1.31 -1.38 2.43; O 2.62 1.64 -0.28; O -2.89 1.22 0.57; O 1.77 -1.15 2.49; Zn 2.94 0.27 -1.55; Ga -0.23 0.30 -3.34; Zn -2.87 -0.61 1.66; O -0.88 -3.37 -0.19; Ga -0.10 -2.96 -1.86", "imaginary_wavenumber_cm⁻¹": 65, "over_the_lowest_site_eV": {"r²SCAN": 1.77, "HSE06": 1.94, "DD-PBE0": 2.04, "HISS": 2.45, "HSE06, relaxed": 1.94}, "prefactor_from_r²SCAN's_lowest_site_THz": {"100 °C": 390.0, "200 °C": 240.0, "300 °C": 190.0, "400 °C": 160.0}, "share_of_the_network's_resistance_in_r²SCAN": {"100 °C": "4%", "400 °C": "1%"}, "sets_the_barrier_in": ["HSE06", "HSE06, relaxed"]}, {"step": "O moves into the vacancy", "top": "a saddle", "sites": ["InZn3", "Ga2Zn"], "O_moves_Å": 1.8, "film's_change": {"furthest_move": "O by 1.80 Å", "move_over_0.5_Å": "4 O and 2 Zn", "bonds_broken": "1 Ga–O and 4 Zn–O", "bonds_made": "1 In–O and 4 Zn–O"}, "moving_O's_metals": "Ga at 1.81 Å (4 O), Zn at 1.90 Å (4 O), Zn at 2.29 Å (4 O)", "atoms_within_3.5_Å_of_the_moving_O_xyz": "O 0.00 0.00 0.00; Ga -0.87 1.43 0.69; Zn 0.66 -0.60 -1.68; Zn 1.96 0.97 0.71; Ga -1.55 -1.24 1.30; O 0.57 2.07 1.63; O -1.71 0.46 2.19; O -0.13 -1.93 2.10; O 1.51 -2.24 -1.08; O 2.00 0.74 -2.29; O -3.07 -0.73 0.33; O -2.20 2.28 -0.15; O 3.01 -0.55 1.40; Zn -0.17 0.78 3.33; O -0.43 -0.84 -3.33", "imaginary_wavenumber_cm⁻¹": 144, "over_the_lowest_site_eV": {"r²SCAN": 1.85, "HSE06": 1.94, "DD-PBE0": 2.01, "HISS": 2.37, "HSE06, relaxed": 1.95}, "prefactor_from_r²SCAN's_lowest_site_THz": {"100 °C": 160.0, "200 °C": 110.0, "300 °C": 86.0, "400 °C": 76.0}, "share_of_the_network's_resistance_in_r²SCAN": {"100 °C": "1%", "400 °C": "1%"}, "sets_the_barrier_in": ["DD-PBE0"]}], "long-range_barrier_eV": {"r²SCAN": 1.76, "HSE06": 1.94, "DD-PBE0": 2.01, "HISS": 2.28, "HSE06, relaxed": 1.94}, "its_range_across_methods": {"eV": 0.52, "percent_of_their_mean": 26}, "that_barrier_plus_the_lowest_site's_formation_energy_eV": {"r²SCAN": 3.9, "HSE06": 4.21, "DD-PBE0": 5.18, "HISS": 5.23, "HSE06, relaxed": 4.24}, "plainly_relaxed_vacancies_over_the_lowest_site_in_r²SCAN_eV": {"least": 0.27, "median": 1.78}, "level_(+2/0)_between_the_lowest_forms,_from_the_conduction_edge_eV": {"r²SCAN": 0.33, "HSE06": 0.18, "DD-PBE0": -0.22, "HISS": 0.04, "HSE06, relaxed": 0.16}, "diffusivity": {"100 °C": {"log10_of_D_in_cm²/s": {"r²SCAN": -23.8, "HSE06": -25.3, "DD-PBE0": -26.2, "HISS": -29.8, "HSE06, relaxed": -25.3}, "range_in_decades": 6.0, "log10_of_D_at_the_edge": {"r²SCAN": -23.8, "HSE06": -25.3, "DD-PBE0": -32.1, "HISS": -29.9, "HSE06, relaxed": -25.3}}, "200 °C": {"log10_of_D_in_cm²/s": {"r²SCAN": -18.9, "HSE06": -20.1, "DD-PBE0": -20.6, "HISS": -23.4, "HSE06, relaxed": -20.1}, "range_in_decades": 4.5, "log10_of_D_at_the_edge": {"r²SCAN": -18.9, "HSE06": -20.1, "DD-PBE0": -25.2, "HISS": -23.5, "HSE06, relaxed": -20.1}}, "300 °C": {"log10_of_D_in_cm²/s": {"r²SCAN": -15.8, "HSE06": -16.7, "DD-PBE0": -17.1, "HSE06, relaxed": -16.7}, "range_in_decades": 3.5, "log10_of_D_at_the_edge": {"r²SCAN": -15.8, "HSE06": -16.7, "HSE06, relaxed": -16.7}}, "400 °C": {"log10_of_D_in_cm²/s": {"r²SCAN": -13.6, "HSE06": -14.4, "DD-PBE0": -14.6, "HISS": -16.4, "HSE06, relaxed": -14.4}, "range_in_decades": 2.8, "log10_of_D_at_the_edge": {"r²SCAN": -13.6, "HSE06": -14.4, "DD-PBE0": -17.5, "HISS": -16.5, "HSE06, relaxed": -14.4}}}, "Arrhenius_fit_of_D": {"activation_energy_eV": {"r²SCAN": 1.69, "HSE06": 1.82, "DD-PBE0": 1.91, "HISS": 2.24, "HSE06, relaxed": 1.82}, "log10_of_D0_in_cm²/s": {"r²SCAN": -0.9, "HSE06": -0.7, "DD-PBE0": -0.3, "HISS": 0.4, "HSE06, relaxed": -0.7}}, "notes": ["The defect was undone at 94 minima of charge +2, and gains of up to 0.37 eV were added back at 16 of all 523. Without that, r²SCAN's barrier in the search would be 2.06 eV and not 1.75.", "At 1 of the converged sites and tops the run in relaxed HSE06 failed or moved away, so the HSE06 single point stands in, plus the others' mean change on relaxing."], "run_times": ["rough r²SCAN relaxations of a search, in our DFT code, 360 runs (154 atoms): 42 to 2,714 s each on 4 vCPUs (AMD EPYC, Intel Xeon).", "rough r²SCAN searches for saddles, from guesses or nudged elastic bands, with their descents, in our DFT code, 332 runs (153 atoms): 83 to 5,396 s each on 4 vCPUs (AMD EPYC, Intel Xeon).", "rough r²SCAN nudged elastic bands with twice the images, and their saddles and descents, in our DFT code, 4 runs (153 atoms): 448 to 1,495 s each on 8 vCPUs (AMD EPYC, Intel Xeon).", "r²SCAN relaxation and single point, in our DFT code, 6 runs (153 atoms): 167 to 1,008 s each on 8 vCPUs (AMD EPYC, Intel Xeon).", "single points in HSE06, DD-PBE0, HISS, with the search for lower states, in our DFT code, 17 runs (153 atoms): 38 to 73 s each on one H100.", "HSE06 relaxation and single point, in our DFT code, 6 runs (153 atoms): 20 to 35 s each on one H100.", "the whole cell's rough r²SCAN force constants, by finite differences, in our DFT code, 17 runs (153 atoms): 103 to 154 s each on one H100.", "r²SCAN saddle search and single point, in our DFT code, 11 runs (153 atoms): 208 to 1,120 s each on 8 vCPUs (AMD EPYC, Intel Xeon).", "HSE06 saddle search and single point, in our DFT code, 10 runs (153 atoms): 25 to 41 s each on one H100.", "the molecule O₂ in each method, in our DFT code (2 atoms): 270 s on 8 vCPUs (AMD EPYC)."]}